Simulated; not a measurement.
{"formula": "Fr4IBr3", "space_group": "Cmmm", "property": "orbital make-up of the electronic states", "method": {"name": "r²SCAN+rVV10, with Löwdin's projections of the states", "program": "our DFT code", "known_error": "In our tests on 61 crystals, our DFT code and VASP agreed within 0.05 eV on a centre and 1 point on a share nine times in ten, but another choice of orbitals often changes a share by 10 to 60% of itself, and typically moves a centre by 0.1 eV, or by 0.3 for an early metal's d and 0.7 for a metal's p."}, "notes": ["Our DFT code projects the states on free atoms' orbitals, made orthogonal by Löwdin's method, and our own script averages over energy, so counts and shares are approximate.", "A shell's centre is the mean energy of the middle 80% of its filled states, over all its element's atoms, and its marks are the means around their 10% and 90% points. Its count includes its share of the bonds, so a formally empty shell has one too.", "Energies are from the valence-band top, and states are counted down to −17 eV. A shell may have gaps between its marks, so its centre is a mean and needn't be a level. Weight in a distant band can pull a mark far out, and the centre too.", "The shares of the highest filled and the lowest empty state are means over any states that are degenerate with them. Those within 0.3 eV can differ, since a flatter band nearby can outweigh that state.", "These states are calculated without spin–orbit coupling, which would split Br 4p and I 5p.", "The remaining notes are on the crystal's structure and ground state.", "Nearly all the compounds of Fr from which the hull is built are copies of like elements' compounds, so a missing competing phase is likelier than usual.", "The gap of a halide in r²SCAN+rVV10 is typically 25 to 35% too narrow, by our tests.", "With spin–orbit coupling a gap in r²SCAN+rVV10 is usually too narrow, so it needn't be nearer the real one than the gap without."], "caution": "Some of these results are doubtful; see the notes after them.", "structure": {"cell": {"a": 10.584, "b": 14.973, "c": 5.294}, "sites": [["Fr", "4g", 0.2376, 0, 0], ["Fr", "4j", 0, 0.2441, 0.5], ["I", "2c", 0.5, 0, 0.5], ["Br", "2d", 0, 0, 0.5], ["Br", "4e", 0.25, 0.25, 0]], "relaxed_in": "r²SCAN+rVV10", "starting_structure": "a guess, made by putting other elements into another crystal's structure, with its cell estimated from like compounds, by learned potentials and a fit to DFT's volumes"}, "values": {"filled_shells": {"I 5p": {"electrons_per_atom": 5.7, "centre_eV": -0.17, "lower_mark_eV": -0.7, "upper_mark_eV": -0.1}, "Br 4p": {"electrons_per_atom": 5.8, "centre_eV": -0.58, "lower_mark_eV": -0.9, "upper_mark_eV": -0.3}}, "shares_within_0.3_eV_of_the_valence_band_top_percent": {"I 5p": 74, "Br 4p": 20, "the rest": 5}, "shares_within_0.3_eV_of_the_conduction_band_bottom_percent": {"Br 4p": 1, "I 5p": 1, "the rest": 98}, "shares_of_the_highest_filled_state_percent": {"I 5p": 89, "Br 4p": 8, "the rest": 3}, "shares_of_the_lowest_empty_state_percent": {"the rest": 100}}, "ground_state": {"method": "r²SCAN+rVV10", "program": "our DFT code", "energy_above_hull_meV_per_atom": 61, "magnetic_order": "none"}, "notes_on_the_results": {"notes": ["The rest of the states lies in shells that aren't named, such as most elements' outer s, or in no orbital, as between the atoms. At the conduction-band bottom it is so large that the named shells are a poor description. Most metals' empty p shells aren't projected on, so their neighbours' counts and shares take in part of that weight."]}, "run_times": {"this_property": ["Our DFT code, r²SCAN+rVV10 single point with density of states (8 atoms, 45 k-points, 539-point k-mesh for the density of states): 27 s on 16 vCPUs (Intel Xeon)."]}}